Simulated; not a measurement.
{"material": "Pmc2₁ AlGaN₂(100) [wurtzite (11-20)] on P-3m1 Cs₂PtC₂(10-10)", "family": "junctions of semiconductors and insulators", "design": {"substrate": "Cs2PtC2", "film": "AlGaN2", "fit": 1}, "method": "One abrupt interface between two stoichiometric slabs in vacuum, at 0 K, with the film strained to the substrate. Indices are on the axes of each space group's standard setting. Each crystal was relaxed beforehand in r²SCAN+rVV10 in VASP. The learned potential PET-MAD ranked its faces and endings, and with D3 chose the arrangement, and but for magnetic metals and some other magnets set the film's thinning and inner displacements and each slab's far face, which DFT holds as they are. r²SCAN+rVV10 in our DFT code (PAW, 480 eV, dipole correction) relaxed up to 6 Å on each side of the interface, and the same atoms of each slab alone, for up to three pairs of endings. The values are those of the pair with the highest work of separation less the cost of its two cuts, which is the potential's less what the bare slabs gain in DFT. Band edges are those of the unstrained bulk crystals in HSE06, plus any spin–orbit shift from r²SCAN in VASP, lined up by the atoms' potentials in each slab's middle, and followed to the interface along any field there.", "check_against_measurements": {"summary": "The valence offsets were compared with published measurements on 103 pairs, whatever face was measured, and the conduction offsets on 40, many of them derived from measured gaps. They were 0.91 and 0.93 eV off (root mean square). Half of the valence offsets were within 0.38 eV, but 19 missed by over 1 eV, and the worst by 3.9 eV. Sorted afterwards, those with a face that is said to be made neutral by a partly filled plane, or with a warning of a field, did no better than predicting no change, and those with a gap of over 6 eV were about 1.2 eV off. The work and the dipole are unchecked. About a fifth of the library was added after this comparison: most of its magnets, ordered alloys and semimetals, every crystal of over 24 atoms, and those with Pr, Nd or a noble gas.", "properties": {"valence offset": {"bar": "missed, with a mean error in a change of 0.92 eV, against a bar of 0.35 and 1.76 for predicting no change", "least_change_taken_as_resolved": "0.95 eV"}, "conduction offset": {"bar": "missed, with a mean error in a change of 0.70 eV, against a bar of 0.35 and 1.42 for predicting no change", "least_change_taken_as_resolved": "0.95 eV"}}}, "warnings": ["Under this face, AlGaN₂'s ordered cell has planes with unlike shares of Ga and Al, where a random alloy's are alike. So its bare levels and the values belong to this ordering and ending, and needn't be the alloy's.", "AlGaN₂ is a small ordered cell, which stands for a crystal whose mixed atoms are usually disordered. Its gap and band edges may differ from a random one's by a few tenths of an eV.", "Nothing tests how far the two crystals would react in time, or whether this interface could be grown. Other faces, endings or oxygen contents can give very different values."], "caution": "Some of these results are doubtful; see the notes after them.", "substrate": {"formula": "Cs2PtC2", "space_group": "P-3m1", "lattice_lengths_A": [5.638, 5.638, 5.199], "face": "(10-10)", "cells_in_the_ending": 1, "outer_planes_before_relaxing": "Cs, PtC₂ at 1.6 Å", "on_the_relaxed_bare_face": "each element's outermost atom lies at a depth of 0.0 Å for Cs, 1.5 Å for C and 1.5 Å for Pt", "hse06_gap_eV": 1.51, "r2scan_rvv10_gap_without_spin_orbit_coupling_eV": 1.31, "spin_orbit_coupling_included": true, "bare_ionisation_energy_eV": 1.83, "bare_electron_affinity_eV": 0.32}, "film": {"formula": "AlGaN2", "space_group": "Pmc2_1", "lattice_lengths_A": [3.141, 5.435, 5.088], "face": "(100)", "cells_in_the_ending": 1, "outer_planes_before_relaxing": "Ga₂N₂, Al₂N₂ at 1.6 Å", "on_the_relaxed_bare_face": "each element's outermost atom lies at a depth of 0.0 Å for N, 0.2 Å for Ga and 1.4 Å for Al", "note": "The lattice lengths are the unstrained crystal's, and the bare levels the strained film's.", "hse06_gap_eV": 4.39, "r2scan_rvv10_gap_without_spin_orbit_coupling_eV": 3.55, "spin_orbit_coupling_included": true, "bare_ionisation_energy_eV": 7.11, "bare_electron_affinity_eV": 2.72}, "fit": "1 cell of AlGaN₂(100) on 1 of Cs₂PtC₂(10-10), with [001] along [0001], in 29.3 Å² and 73 atoms; the film is strained by +3.7% and +2.2% in the plane and −1.5% along its normal", "values": {"valence_offset_eV": -4.14, "conduction_offset_eV": -1.26, "work_of_separation_J_per_m2": 0.31, "shortest_distance_across_A": 3.45, "interface_dipole_eV": 1.14, "alignment": "staggered (type II), with the lower conduction edge in AlGaN₂ and the higher valence edge in Cs₂PtC₂"}, "standard_errors": {"valence_offset_eV": 0.24, "conduction_offset_eV": 0.24, "interface_dipole_eV": 0.2, "shortest_distance_across_A": 0.05}, "definitions": {"valence_offset_eV": "The film's valence edge less the substrate's.", "conduction_offset_eV": "The film's conduction edge less the substrate's.", "work_of_separation_J_per_m2": "The energy to part the interface into two relaxed slabs, with the film still strained.", "shortest_distance_across_A": "The shortest distance between an atom of the substrate and one of the film.", "interface_dipole_eV": "How far joining raises the film's levels against the substrate's, from where a common vacuum level puts them.", "standard_errors": "Rough allowances for tied endings, a field in a slab, charge in r²SCAN's bands or a semimetal's gap on the k-mesh. They aren't statistical, and leave out the method's own error."}, "search": ["the learned potential PET-MAD, with D3's dispersion, relaxed 32 placings of 2 pairs of endings, and has a work of separation of 0.57 J/m² for this one", "Cs₂PtC₂ ends, before relaxing and in one cell of its face, in Cs, PtC₂ at 1.6 Å", "AlGaN₂ ends, before relaxing and in one cell of its face, in Ga₂N₂, Al₂N₂ at 1.6 Å", "AlGaN₂'s indices are on its ordered cell's axes, and its (100) is the (11-20) face of its parent wurtzite"], "other_endings": ["in the same DFT with AlGaN₂ ending in Al₂N₂, Ga₂N₂ at 1.6 Å, which ranks 0.01 J/m² behind: valence offset −3.86 eV, conduction offset −0.99 eV, dipole +1.10 eV and work of separation 0.31 J/m², with a bare ionisation energy of 6.79 eV for AlGaN₂ and N–Cs nearest across (its joined cell's furthest atom, of Al, moved 0.35 Å)", "another pair of endings ties with the first, in this ranking or in the potential's alone, so its values could have come first"], "bonding": "shortest distance across 3.45 Å (N–Cs, the film's atom first); contacts within 1.17 times their covalent radii and 0.7 Å of both atoms' shortest: N–Cs 6.8 per nm² at 3.45–3.53 Å, Ga–Cs 6.8 per nm² at 3.68–3.75 Å", "structure": {"cell_A": [[5.199, 0.0, 0.0], [0.0, 5.638, 0.0], [0.0, 0.0, 56.0]], "symbols": "Cs Pt C C Cs Cs Pt C C Cs Cs Pt C C Cs Cs Pt C C Cs Cs Pt C C Cs Al Al N N Ga Ga N N Al Al N N Ga Ga N N Al Al N N Ga Ga N N Al Al N N Ga Ga N N Al Al N N Ga Ga N N Al Al N N Ga Ga N N", "substrate_atoms": 25, "positions_from_the_learned_potential_A": [[3.61, 2.84, 6.9], [0.29, 0.01, 8.46], [3.52, 0.01, 8.49], [2.26, 0.01, 8.47], [1.43, 2.82, 10.15], [3.76, 5.64, 11.71], [0.0, 2.82, 13.34], [3.23, 2.82, 13.34], [1.96, 2.82, 13.34], [1.44, 0.0, 14.97], [3.76, 2.82, 16.6], [0.0, 0.0, 18.23], [3.23, 0.0, 18.23], [1.96, 0.0, 18.23], [1.44, 2.82, 19.85], [3.76, 5.64, 21.48], [0.0, 2.82, 23.11], [3.23, 2.82, 23.11], [1.96, 2.82, 23.11], [1.5, 5.63, 24.8], [3.84, 2.77, 26.46], [0.03, 5.58, 27.98], [3.26, 5.59, 28.01], [1.99, 5.59, 28.0], [1.61, 2.77, 29.78], [5.19, 1.74, 48.9], [2.59, 3.19, 48.9], [3.42, 1.61, 49.1], [0.82, 3.32, 49.1], [2.7, 0.57, 47.66], [0.1, 4.36, 47.66], [0.71, 0.59, 47.61], [3.31, 4.34, 47.61], [0.09, 1.54, 46.03], [2.69, 3.39, 46.03], [3.36, 1.58, 46.05], [0.76, 3.35, 46.05], [2.69, 0.59, 44.51], [0.09, 4.35, 44.51], [0.7, 0.6, 44.5], [3.3, 4.33, 44.5], [0.09, 1.54, 42.96], [2.69, 3.39, 42.96], [3.37, 1.59, 42.96], [0.77, 3.35, 42.96], [2.69, 0.59, 41.41], [0.09, 4.35, 41.42], [0.69, 0.6, 41.41], [3.29, 4.33, 41.41], [0.09, 1.54, 39.87], [2.69, 3.39, 39.87], [3.37, 1.59, 39.87], [0.77, 3.35, 39.87], [2.69, 0.59, 38.32], [0.09, 4.35, 38.32], [0.69, 0.6, 38.32], [3.29, 4.33, 38.32], [0.09, 1.54, 36.79], [2.69, 3.39, 36.79], [3.36, 1.59, 36.76], [0.76, 3.34, 36.76], [2.68, 0.58, 35.28], [0.08, 4.35, 35.27], [0.68, 0.61, 35.22], [3.29, 4.32, 35.22], [0.09, 1.56, 33.65], [2.69, 3.36, 33.66], [3.37, 1.58, 33.65], [0.77, 3.35, 33.63], [2.56, 0.36, 32.42], [5.13, 4.58, 32.42], [0.75, 0.59, 32.18], [3.33, 4.32, 32.18]], "relaxed_positions_A": [[3.61, 2.84, 6.9], [0.29, 0.01, 8.46], [3.52, 0.01, 8.49], [2.26, 0.01, 8.47], [1.43, 2.82, 10.15], [3.76, 5.64, 11.71], [0.0, 2.82, 13.34], [3.23, 2.82, 13.34], [1.96, 2.82, 13.34], [1.44, 0.0, 14.97], [3.76, 2.82, 16.6], [0.0, 0.0, 18.23], [3.23, 0.0, 18.23], [1.96, 0.0, 18.23], [1.44, 2.82, 19.85], [3.76, 5.64, 21.48], [0.0, 2.82, 23.11], [3.23, 2.82, 23.11], [1.96, 2.82, 23.11], [1.49, 5.63, 24.77], [3.86, 2.79, 26.37], [-0.01, 5.6, 28.07], [3.22, 5.61, 28.08], [1.95, 5.61, 28.05], [1.67, 2.78, 29.59], [5.17, 1.74, 48.89], [2.57, 3.19, 48.88], [3.4, 1.61, 49.08], [0.81, 3.32, 49.08], [2.68, 0.57, 47.64], [0.09, 4.36, 47.64], [0.69, 0.59, 47.59], [3.29, 4.34, 47.59], [0.08, 1.54, 46.01], [2.67, 3.39, 46.01], [3.35, 1.58, 46.04], [0.74, 3.35, 46.04], [2.68, 0.59, 44.49], [0.08, 4.35, 44.49], [0.68, 0.6, 44.49], [3.28, 4.33, 44.49], [0.07, 1.54, 42.95], [2.67, 3.39, 42.94], [3.35, 1.59, 42.94], [0.75, 3.35, 42.95], [2.67, 0.59, 41.4], [0.07, 4.35, 41.4], [0.68, 0.6, 41.4], [3.27, 4.33, 41.4], [0.07, 1.54, 39.85], [2.67, 3.39, 39.85], [3.35, 1.59, 39.85], [0.75, 3.35, 39.85], [2.67, 0.59, 38.3], [0.07, 4.35, 38.3], [0.68, 0.6, 38.3], [3.27, 4.33, 38.3], [0.07, 1.54, 36.76], [2.67, 3.39, 36.76], [3.35, 1.59, 36.76], [0.75, 3.34, 36.75], [2.67, 0.58, 35.22], [0.07, 4.35, 35.22], [0.68, 0.61, 35.22], [3.28, 4.32, 35.22], [0.09, 1.56, 33.62], [2.68, 3.37, 33.63], [3.36, 1.58, 33.64], [0.76, 3.35, 33.63], [2.57, 0.38, 32.32], [5.15, 4.55, 32.32], [0.75, 0.59, 32.19], [3.33, 4.33, 32.18]], "largest_force_eV_per_A": 0.022}, "notes_on_the_results": {"warnings": ["In r²SCAN's narrower gaps the two crystals' bands overlap, so charge that passes between them may make the offsets too small."]}, "run_times": ["structure search with the learned potential PET-MAD and D3 (73 atoms): 197 s on 16 vCPUs (AMD EPYC).", "r²SCAN+rVV10 potentials and edges of a bulk crystal in our DFT code, 2 runs (5 to 8 atoms): 5 to 6 s each on 16 vCPUs (AMD EPYC).", "HSE06 band edges of a bulk crystal in our DFT code, 2 runs (5 to 8 atoms): 7 to 8 s each on 16 vCPUs (AMD EPYC).", "r²SCAN+rVV10 relaxation of a slab in our DFT code, 5 runs (25 to 73 atoms): 45 to 206 s each on 16 vCPUs (Intel Xeon).", "r²SCAN+rVV10 single point of a slab in our DFT code, 5 runs (25 to 73 atoms): 19 to 107 s each on 16 vCPUs (AMD EPYC, Intel Xeon)."]}